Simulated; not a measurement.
{"material": "I-42d ZnSnAs₂(110) on Amm2 BaTiO₃(010)", "family": "junctions of semiconductors and insulators", "design": {"substrate": "BaTiO3 Amm2", "film": "ZnSnAs2", "fit": 1}, "method": "One abrupt interface between two stoichiometric slabs in vacuum, at 0 K, with the film strained to the substrate. Indices are on the axes of each space group's standard setting. Each crystal was relaxed beforehand in r²SCAN+rVV10 in VASP. The learned potential PET-MAD ranked its faces and endings, and with D3 chose the arrangement, and but for magnetic metals and some other magnets set the film's thinning and inner displacements and each slab's far face, which DFT holds as they are. r²SCAN+rVV10 in our DFT code (PAW, 480 eV, dipole correction) relaxed up to 6 Å on each side of the interface, and the same atoms of each slab alone, for up to three pairs of endings. The values are those of the pair with the highest work of separation less the cost of its two cuts, which is the potential's less what the bare slabs gain in DFT. Band edges are those of the unstrained bulk crystals in HSE06, plus any spin–orbit shift from r²SCAN in VASP, lined up by the atoms' potentials in each slab's middle, and followed to the interface along any field there.", "check_against_measurements": {"summary": "The valence offsets were compared with published measurements on 103 pairs, whatever face was measured, and the conduction offsets on 40, many of them derived from measured gaps. They were 0.91 and 0.93 eV off (root mean square). Half of the valence offsets were within 0.38 eV, but 19 missed by over 1 eV, and the worst by 3.9 eV. Sorted afterwards, those with a face that is said to be made neutral by a partly filled plane, or with a warning of a field, did no better than predicting no change, and those with a gap of over 6 eV were about 1.2 eV off. The work and the dipole are unchecked. About a fifth of the library was added after this comparison: most of its magnets, ordered alloys and semimetals, every crystal of over 24 atoms, and those with Pr, Nd or a noble gas.", "properties": {"valence offset": {"bar": "missed, with a mean error in a change of 0.92 eV, against a bar of 0.35 and 1.76 for predicting no change", "least_change_taken_as_resolved": "0.95 eV"}, "conduction offset": {"bar": "missed, with a mean error in a change of 0.70 eV, against a bar of 0.35 and 1.42 for predicting no change", "least_change_taken_as_resolved": "0.95 eV"}}}, "known_limit": "Our DFT code often warns that a k-mesh, which is shifted off Γ, lacks the crystal's symmetry. For 107 bulk crystals with that warning, the HSE06 gaps were within 0.1 eV of VASP's. Its effect on the slabs is untested.", "warnings": ["Nothing tests how far the two crystals would react in time, or whether this interface could be grown. Other faces, endings or oxygen contents can give very different values."], "caution": "Some of these results are doubtful; see the notes after them.", "substrate": {"formula": "BaTiO3", "space_group": "Amm2", "lattice_lengths_A": [3.972, 5.668, 5.683], "face": "(010)", "cells_in_the_ending": 1, "outer_planes_before_relaxing": "O, BaTiO at 1.4 Å, O₂ at 2.8 Å (the cut goes through a plane of O₂, and leaves it partly filled, with O)", "on_the_relaxed_bare_face": "each element's outermost atom lies at a depth of 0.0 Å for O, 1.1 Å for Ba and 1.2 Å for Ti", "hse06_gap_eV": 3.52, "r2scan_rvv10_gap_without_spin_orbit_coupling_eV": 2.44, "spin_orbit_coupling_included": true, "bare_ionisation_energy_eV": 6.99, "bare_electron_affinity_eV": 3.48}, "film": {"formula": "ZnSnAs2", "space_group": "I-42d", "lattice_lengths_A": [5.851, 5.851, 11.709], "face": "(110)", "cells_in_the_ending": 1, "outer_planes_before_relaxing": "ZnSnAs₂, ZnSnAs₂ at 2.2 Å", "on_the_relaxed_bare_face": "each element's outermost atom lies at a depth of 0.0 Å for As, 0.8 Å for Sn and 0.8 Å for Zn", "note": "The lattice lengths are the unstrained crystal's, and the bare levels the strained film's.", "hse06_gap_eV": 0.64, "r2scan_rvv10_gap_without_spin_orbit_coupling_eV": 0.35, "spin_orbit_coupling_included": true, "bare_ionisation_energy_eV": 5.06, "bare_electron_affinity_eV": 4.41}, "fit": "1 cell of ZnSnAs₂(110) on 2 of BaTiO₃(010), with [1-11] along [10-1], in 45.1 Å² and 114 atoms; the film is strained by −2.9% and −4.0% in the plane and +2.4% along its normal", "values": {"valence_offset_eV": 3.23, "conduction_offset_eV": 0.36, "work_of_separation_J_per_m2": 1.04, "shortest_distance_across_A": 2.04, "interface_dipole_eV": 1.29, "alignment": "staggered (type II), with the lower conduction edge in BaTiO₃ and the higher valence edge in ZnSnAs₂"}, "standard_errors": {"valence_offset_eV": 0.2, "conduction_offset_eV": 0.2, "interface_dipole_eV": 0.2}, "definitions": {"valence_offset_eV": "The film's valence edge less the substrate's.", "conduction_offset_eV": "The film's conduction edge less the substrate's.", "work_of_separation_J_per_m2": "The energy to part the interface into two relaxed slabs, with the film still strained.", "shortest_distance_across_A": "The shortest distance between an atom of the substrate and one of the film.", "interface_dipole_eV": "How far joining raises the film's levels against the substrate's, from where a common vacuum level puts them.", "standard_errors": "Rough allowances for tied endings, a field in a slab, charge in r²SCAN's bands or a semimetal's gap on the k-mesh. They aren't statistical, and leave out the method's own error."}, "search": ["the learned potential PET-MAD, with D3's dispersion, relaxed 32 placings, and has a work of separation of 1.14 J/m² for this one", "BaTiO₃ ends, before relaxing and in one cell of its face, in O, BaTiO at 1.4 Å, O₂ at 2.8 Å (the cut goes through a plane of O₂, and leaves it partly filled, with O)", "ZnSnAs₂ ends, before relaxing and in one cell of its face, in ZnSnAs₂, ZnSnAs₂ at 2.2 Å"], "other_endings": [], "bonding": "shortest distance across 2.04 Å (Zn–O, the film's atom first); contacts within 1.17 times their covalent radii and 0.7 Å of both atoms' shortest: Zn–O 2.2 per nm² at 2.04 Å, Sn–O 2.2 per nm² at 2.10 Å, As–Ba 4.4 per nm² at 3.26–3.30 Å", "structure": {"cell_A": [[3.972, 5.683, 0.0], [-3.972, 5.683, 0.0], [0.0, 0.0, 56.0]], "symbols": "O Ba Ti O O O Ba Ti O O O Ba Ti O O O Ba Ti O O O Ba Ti O O O Ba Ti O O O Ba Ti O O O Ba Ti O O O Ba Ti O O O Ba Ti O O O Ba Ti O O O Ba Ti O O O Ba Ti O O O Ba Ti O O As Zn Sn As As Zn Sn As As Zn Sn As As Zn Sn As As Zn Sn As As Zn Sn As As Zn Sn As As Zn Sn As As Zn Sn As As Zn Sn As As Zn Sn As", "substrate_atoms": 70, "positions_from_the_learned_potential_A": [[-1.99, 7.1, 6.66], [0.0, 0.01, 7.72], [-1.98, 8.31, 7.9], [-0.0, 3.01, 7.81], [-1.99, 7.2, 9.32], [1.98, 4.43, 9.2], [0.0, 2.85, 10.7], [1.99, 5.6, 10.65], [-0.0, 0.06, 10.65], [1.99, 4.35, 12.06], [-1.99, 7.2, 12.11], [-0.0, 0.01, 13.5], [-1.99, 8.47, 13.5], [-0.0, 2.92, 13.5], [-1.99, 7.2, 14.9], [1.99, 4.35, 14.94], [-0.0, 2.85, 16.34], [1.99, 5.62, 16.34], [-0.0, 0.08, 16.34], [1.99, 4.35, 17.73], [-1.99, 7.2, 17.78], [-0.0, 0.01, 19.17], [-1.99, 8.47, 19.17], [-0.0, 2.92, 19.17], [-1.98, 7.2, 20.58], [1.99, 4.36, 20.68], [-0.01, 2.89, 21.96], [1.92, 5.64, 22.04], [0.05, 0.1, 22.04], [2.02, 4.49, 23.53], [-1.98, 7.24, 23.4], [-0.01, 0.14, 25.05], [1.92, 2.79, 24.72], [0.04, 3.05, 24.75], [-1.95, 7.34, 26.12], [1.98, 7.1, 6.66], [0.0, 5.69, 7.72], [2.0, 8.31, 7.9], [-0.0, 8.7, 7.81], [1.99, 7.2, 9.32], [-1.99, 4.43, 9.2], [0.0, 8.54, 10.7], [-1.98, 5.6, 10.65], [-0.0, 5.75, 10.65], [-1.99, 4.35, 12.06], [1.99, 7.2, 12.11], [-0.0, 5.69, 13.5], [1.99, 8.47, 13.5], [-0.0, 8.6, 13.5], [1.99, 7.2, 14.9], [-1.99, 4.35, 14.94], [-0.0, 8.53, 16.34], [-1.99, 5.62, 16.34], [-0.0, 5.76, 16.34], [-1.99, 4.35, 17.73], [1.99, 7.2, 17.78], [-0.0, 5.69, 19.17], [1.99, 8.47, 19.17], [-0.0, 8.6, 19.17], [1.99, 7.21, 20.58], [-1.98, 4.36, 20.68], [-0.02, 8.57, 21.95], [-2.05, 5.66, 22.02], [0.05, 5.78, 22.05], [-1.95, 4.48, 23.54], [2.01, 7.23, 23.42], [-0.01, 5.83, 25.02], [1.92, 8.51, 24.66], [0.06, 8.72, 24.72], [2.0, 7.4, 26.18], [-0.11, 4.16, 49.26], [1.9, 8.58, 48.56], [2.03, 2.9, 48.61], [0.06, 9.87, 49.34], [2.08, 6.79, 46.98], [-0.03, 10.9, 47.1], [-0.05, 5.35, 46.93], [-2.18, 6.79, 46.76], [-0.12, 9.66, 44.94], [-2.02, 8.19, 44.77], [1.97, 8.16, 44.78], [0.07, 3.98, 44.69], [-1.92, 6.8, 42.79], [-0.04, 5.32, 42.68], [-0.03, 11.0, 42.69], [1.85, 6.79, 42.58], [-0.13, 3.95, 40.67], [1.95, 8.17, 40.57], [-2.02, 8.15, 40.57], [0.07, 9.65, 40.47], [2.05, 6.8, 38.55], [-0.04, 11.01, 38.45], [-0.03, 5.31, 38.46], [-2.12, 6.79, 38.35], [-0.13, 9.63, 36.44], [-2.02, 8.17, 36.34], [1.96, 8.15, 36.33], [0.07, 3.96, 36.23], [-1.92, 6.8, 34.32], [-0.04, 5.32, 34.21], [-0.03, 11.0, 34.22], [1.85, 6.79, 34.12], [-0.12, 3.95, 32.24], [1.96, 8.17, 32.11], [-2.01, 8.14, 32.07], [0.07, 9.65, 32.01], [2.08, 6.81, 30.12], [-0.06, 10.95, 29.95], [-0.01, 5.32, 30.02], [-2.14, 6.76, 29.88], [-0.17, 9.83, 27.86], [-1.94, 8.21, 27.93], [1.89, 8.38, 28.03], [0.1, 4.04, 27.8]], "relaxed_positions_A": [[-1.99, 7.1, 6.66], [0.0, 0.01, 7.72], [-1.98, 8.31, 7.9], [-0.0, 3.01, 7.81], [-1.99, 7.2, 9.32], [1.98, 4.43, 9.2], [0.0, 2.85, 10.7], [1.99, 5.6, 10.65], [-0.0, 0.06, 10.65], [1.99, 4.35, 12.06], [-1.99, 7.2, 12.11], [0.0, 0.01, 13.5], [-1.99, 8.47, 13.5], [0.0, 2.92, 13.5], [-1.99, 7.2, 14.9], [1.99, 4.35, 14.94], [0.0, 2.85, 16.34], [1.99, 5.62, 16.34], [0.0, 0.08, 16.34], [1.99, 4.35, 17.73], [-1.99, 7.2, 17.78], [0.0, 0.01, 19.17], [-1.99, 8.47, 19.17], [0.0, 2.92, 19.17], [-1.98, 7.19, 20.57], [1.99, 4.35, 20.66], [-0.01, 2.89, 21.97], [1.93, 5.64, 22.03], [0.04, 0.1, 22.03], [2.01, 4.49, 23.52], [-1.98, 7.24, 23.38], [-0.01, 0.15, 25.02], [1.94, 2.78, 24.71], [0.03, 3.03, 24.72], [-1.96, 7.33, 26.11], [1.98, 7.1, 6.66], [0.0, 5.69, 7.72], [2.0, 8.31, 7.9], [-0.0, 8.7, 7.81], [1.99, 7.2, 9.32], [-1.99, 4.43, 9.2], [0.0, 8.54, 10.7], [-1.98, 5.6, 10.65], [-0.0, 5.75, 10.65], [-1.99, 4.35, 12.06], [1.99, 7.2, 12.11], [0.0, 5.69, 13.5], [1.99, 8.47, 13.5], [0.0, 8.6, 13.5], [1.99, 7.2, 14.9], [-1.99, 4.35, 14.94], [0.0, 8.53, 16.34], [-1.99, 5.62, 16.34], [0.0, 5.76, 16.34], [-1.99, 4.35, 17.73], [1.99, 7.2, 17.78], [0.0, 5.69, 19.17], [1.99, 8.47, 19.17], [0.0, 8.6, 19.17], [1.99, 7.2, 20.57], [-1.98, 4.36, 20.67], [-0.02, 8.57, 21.96], [-2.04, 5.66, 22.02], [0.04, 5.78, 22.03], [-1.96, 4.48, 23.54], [2.01, 7.24, 23.4], [-0.01, 5.83, 25.01], [1.93, 8.5, 24.66], [0.05, 8.7, 24.69], [2.0, 7.39, 26.17], [-0.11, 4.16, 49.27], [1.9, 8.58, 48.57], [2.03, 2.9, 48.61], [0.07, 9.87, 49.35], [2.09, 6.79, 46.99], [-0.03, 10.9, 47.11], [-0.05, 5.35, 46.94], [-2.18, 6.79, 46.77], [-0.11, 9.66, 44.95], [-2.01, 8.19, 44.78], [1.97, 8.15, 44.79], [0.07, 3.98, 44.7], [-1.91, 6.8, 42.8], [-0.03, 5.32, 42.69], [-0.02, 11.0, 42.7], [1.86, 6.79, 42.59], [-0.13, 3.95, 40.68], [1.95, 8.17, 40.58], [-2.01, 8.15, 40.58], [0.07, 9.65, 40.48], [2.06, 6.8, 38.56], [-0.03, 11.01, 38.46], [-0.02, 5.31, 38.47], [-2.11, 6.79, 38.36], [-0.13, 9.63, 36.45], [-2.02, 8.17, 36.35], [1.96, 8.15, 36.34], [0.07, 3.96, 36.24], [-1.91, 6.8, 34.33], [-0.03, 5.32, 34.22], [-0.02, 11.0, 34.23], [1.86, 6.79, 34.13], [-0.12, 3.96, 32.23], [1.96, 8.16, 32.11], [-2.01, 8.14, 32.09], [0.07, 9.65, 32.02], [2.09, 6.79, 30.11], [-0.04, 10.91, 29.94], [-0.02, 5.31, 30.02], [-2.13, 6.77, 29.88], [-0.15, 9.84, 27.81], [-1.94, 8.22, 27.94], [1.89, 8.35, 28.04], [0.08, 4.05, 27.78]], "largest_force_eV_per_A": 0.016}, "notes_on_the_results": {"warnings": ["The slab of BaTiO₃ carries a field, by which its levels are put 0.16 eV lower at the interface than in its middle. The values are less sure for that.", "BaTiO₃'s bare levels, and so the dipole, are those of its partly filled plane, and may be far from a real surface's. So may the line-up, where the crystals hardly bond.", "In r²SCAN's narrower gaps the two crystals' bands overlap, so charge that passes between them may make the offsets too small."]}, "run_times": ["structure search with the learned potential PET-MAD and D3 (114 atoms): 288 s on 16 vCPUs (AMD EPYC).", "r²SCAN+rVV10 potentials and edges of a bulk crystal in our DFT code, 2 runs (5 to 8 atoms): 6 to 17 s each on 16 vCPUs (AMD EPYC, Intel Xeon).", "HSE06 band edges of a bulk crystal in our DFT code, 2 runs (5 to 8 atoms): 9 to 19 s each on 16 vCPUs (AMD EPYC, Intel Xeon).", "r²SCAN+rVV10 relaxation of a slab in our DFT code, 3 runs (44 to 114 atoms): 89 to 747 s each on 16 vCPUs (Intel Xeon).", "r²SCAN+rVV10 single point of a slab in our DFT code, 3 runs (44 to 114 atoms): 50 to 333 s each on 16 vCPUs (Intel Xeon)."]}